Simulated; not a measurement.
{"film": "amorphous In–Y oxide (In:Y = 5:1)", "defect": "an oxygen vacancy", "series": "Oxygen vacancies in amorphous In–Y oxide (In:Y = 5:1), from site to site", "method": "Plane-wave PAW DFT in our DFT code, at the one k-point (¼, ¼, ¼) and at the film's own fixed lattice. r²SCAN found the structures, with the middle of a smooth cutoff at 330 eV in the searches and then at 540 eV. HSE06, DD-PBE0 and HISS are single points at those structures, at 510 eV. DD-PBE0 has 1/ε∞ = 0.248 of exact exchange, by the film's calculated ε∞, and HISS is a double range-separated hybrid. An even number of electrons was relaxed without spin, and then tested for a lower magnetic state in r²SCAN, but in the hybrids only at saddles with a narrow gap. \"HSE06, relaxed\" is no single point, but has each structure converged again in HSE06. At each charge DFT relaxed starting structures about the site, and for a full shell that stayed there a learned potential proposed more. The lowest form at the site was taken, which needn't be the lowest in the cell. Where hops were searched, it then settled, step by step, into any lower minimum that it reaches with its electrons kept, either over less than 0.2 eV or, if that minimum is no hop away, by a way no higher than its lowest hop. Values are for the settled form unless they say otherwise. A vacancy lies at that O site of the perfect film which is left over when all O are matched to those by the least movement, so it can move while trapped electrons stay on some of the same metals. An ionised one often settles at another site, and its main level then includes that move. Annealing, which wasn't done, would let an ionised one find lower sites and the glass close up further about it, and so raise its levels. Where no other start held two electrons, some moved metals or an O by 1 to 3 Å to make room for them, and how fast such a form arises is unknown. A hop moves an O or H by over 1.5 Å to another site, or changes what an H is bonded to. It keeps any trapped electrons at every minimum and saddle on its way, and in r²SCAN has a barrier back of at least 0.15 eV. Its barrier is r²SCAN's highest saddle over the start, with no zero-point energy or correction for images. Where it has several, those within 0.1 eV of that one were tested too, and some lower ones, as where its prefactor is large. Its rate adds the waiting time over any of them that lengthens the wait by a quarter or more in some method. An untested one may still be the slowest. A rate is along that one way, and counts no time in any minimum but the start. A hop's end may fall further. A single hop may be undone, so these aren't the activation energies of diffusion. Climbing-image nudged elastic bands (NEBs) ran towards the likeliest neighbouring minima. A saddle was sought at each hump, and any that converged was relaxed down both sides, until saddles, or NEBs with no hump, joined the two ends, or a few rounds had run. The lowest hops found are given, with each sort of end in turn. Rates are from harmonic transition-state theory with quantum modes and no thermal expansion, times Skodje and Truhlar's tunnelling factor for a parabolic barrier. A prefactor is one saddle's rate divided by exp(−barrier/kT), so it includes the zero-point energy, which the barrier leaves out. Every method's rate has r²SCAN's prefactor, in which any other mode within 15 cm⁻¹ of zero counts as 15. The modes are the whole cell's, at the lower cutoff. Structures and charges are r²SCAN's. A metal counts as bonded to O and to H within 2.65 and 2.45 Å for In and 2.95 and 2.7 Å for Y. A bond to O is broken or made if it passes that by 0.15 Å on both sides. Coordinates are in Å from the O, the vacant site, the H or the middle of two H.", "film's_making": "The film is modelled by 6 cubic and periodic cells of 150 atoms, with no surface and no hydrogen of their own. They're fully oxidised (In at +3, Y at +3), so no cation dopes them, and they have no carriers. A learned potential cooled each from a melt, at 30 K/ps from 1,900 to 700 K, at no pressure. Its cations began mixed at random, and cells so small can't show whether they would separate. 2 more of this film's cells were dropped for beginning to crystallise. r²SCAN relaxed the cells to zero pressure, though a cube keeps a shear stress, mostly of 1 to 2 GPa, and aged them: it put a vacancy (neutral, and +2) or a proton at each O, or a hydride beside each metal atom, relaxed, undid that and relaxed again, and kept forms that were over 0.04 eV lower with no O–O or metal–metal bond. A wider search can still find lower ones. A sputtered or ALD film isn't made so, and its structure may differ.", "known_errors": "A random sample of defects was repeated, across some tens of amorphous oxides of In or Sn with various other cations. At the same structures, 55 r²SCAN barriers differed in VASP by 0.04 eV (root mean square; 5% of their mean). Against the RPA at the same structures, 227 barriers differed by 14% of their mean in r²SCAN, 8% in HSE06, 7% in DD-PBE0 and 18% in HISS (root mean squares). On average r²SCAN's were 7% lower, and HISS's 7% higher. The following tests are of the same methods in amorphous In–Ga–Zn oxides, and not in this film. At 34 sites r²SCAN's search was repeated with twice the effort and another seed. Of their 50 lowest barriers, 37 stayed within 0.05 eV. The rest moved by a median of 24%, and three several-fold, mostly as the defect began in another form. At the full cutoff and with opposite finite differences, 12 hops' r²SCAN prefactors moved by 0.08 of a decade (root mean square; 20%), but the harmonic approximation itself wasn't tested. Converged again in cells eight times as large, in r²SCAN at the lower cutoff, 61 barriers moved by 0.10 eV (root mean square; 12% of their mean), and most where the defect rearranges the film widely. Nine more had saddles whose filled level lay over r²SCAN's conduction edge or within 0.3 eV of it, and at least four of those ionised. Even with their electrons kept at the defect, the nine fell by 25% on average (17% in HSE06 at those structures), and two by over 75%. ", "lab_check": "Nothing that this method gives for defects in this film has been checked against measurements. Against six measured amorphous oxides with Sn or Mg, HSE06's gaps were on average 31% too narrow, and HISS's and DD-PBE0's 12 and 15% off (root mean squares). What follows is of the same method in oxides of In, Ga and Zn alone. We found no measured barrier or rate that is known to be this defect's, so these values are unchecked. Models of films' anneals and transistors' drift that were built on like calculations have missed their tests against measurements.", "cell": {"atoms": "In50 Y10 O90", "side_Å": 12.63, "film's_density_g/cm³": 6.63}, "site": "cell 1, site 140 (In3Y), an O that was chosen at random, apart from its cell's others", "charges": [{"charge": "+2", "start": {"vacant_O_site_in_the_perfect_film,_which_isn't_the_chosen_one": {"its_metals_(and_how_many_O_each_has)": "In at 2.11 Å (5 O), In at 2.18 Å (6 O), In at 2.25 Å (6 O), Y at 2.27 Å (7 O)", "Bader_charge_e": -1.32, "electron's_potential_energy_over_the_mean_at_O_eV": -0.18}}, "search": "19 relaxations at neighbouring places, 27 NEBs and 23 saddles", "hops": [{"hop": "the vacancy moves", "saddles_on_the_way": 1, "film's_change": {"furthest_move": "O by 1.91 Å", "move_over_0.5_Å": "3 O", "bonds_broken": "3 In–O and 1 Y–O", "bonds_made": "3 In–O and 1 Y–O"}, "saddle": {"its_unstable_mode_moves_most": "O", "moving_O's_metals": "In at 2.02 Å (5 O), In at 2.06 Å (6 O), In at 2.58 Å (5 O), Y at 2.84 Å (7 O)", "atoms_within_3.5_Å_of_the_moving_O_xyz": "O 0.00 0.00 0.00; In -0.49 0.97 1.70; In -0.61 -0.93 -1.74; In -0.07 2.23 -1.30; O 1.63 -0.67 -2.17; Y 0.72 -2.43 1.27; O -0.04 -2.87 -0.78; O -0.22 -0.96 2.86; O -0.89 0.93 -2.76; O -0.44 2.97 0.65; O 1.97 2.26 -0.83; O -2.52 0.96 1.97", "imaginary_wavenumber_cm⁻¹": 154}, "end": {"metals_about_the_emptied_site": "In3Y"}, "end_over_the_start_eV": {"r²SCAN": -0.45, "HSE06": -0.57, "DD-PBE0": -0.56, "HISS": -0.64, "HSE06, relaxed": -0.58}, "barrier_eV": {"r²SCAN": 0.25, "HSE06": 0.28, "DD-PBE0": 0.28, "HISS": 0.35, "HSE06, relaxed": 0.28}, "barrier's_range_across_methods": {"eV": 0.1, "percent_of_their_mean": 35}, "repeats": [{"method": "Exact exchange with RPA correlation in our DFT code, on r²SCAN's orbitals, with a screening cutoff of 200 eV and at the same k-point and structures. The program warns of so coarse a mesh, but in one InGaZnO₄ cell a 2×2×2 one moved a level and two barriers by under 0.01 eV (about 1% of a barrier).", "barrier_eV": 0.3}], "zero-point_change_eV": -0.02, "rates": {"100 °C": {"prefactor_THz": 7.0, "log10_of_the_rate_per_second": {"r²SCAN": 9.5, "HSE06": 9.0, "DD-PBE0": 9.0, "HISS": 8.1, "HSE06, relaxed": 9.1}, "range_in_decades": 1.4}, "250 °C": {"prefactor_THz": 6.6, "log10_of_the_rate_per_second": {"r²SCAN": 10.4, "HSE06": 10.1, "DD-PBE0": 10.1, "HISS": 9.5, "HSE06, relaxed": 10.1}, "range_in_decades": 1.0}, "400 °C": {"prefactor_THz": 6.4, "log10_of_the_rate_per_second": {"r²SCAN": 10.9, "HSE06": 10.7, "DD-PBE0": 10.7, "HISS": 10.2, "HSE06, relaxed": 10.7}, "range_in_decades": 0.8}}}, {"hop": "the vacancy moves", "saddles_on_the_way": 2, "at_the_highest": "a rearrangement on the way", "film's_change": {"furthest_move": "O by 2.10 Å", "move_over_0.5_Å": "14 O and 4 In", "bonds_broken": "13 In–O and 2 Y–O", "bonds_made": "13 In–O and 1 Y–O"}, "saddle": {"its_unstable_mode_moves_most": "O", "moving_O's_metals": "In at 2.08 Å (5 O), In at 2.12 Å (5 O), Y at 2.19 Å (6 O)", "atoms_within_3.5_Å_of_the_moving_O_xyz": "O 0.00 0.00 0.00; In -1.79 -0.67 0.83; In -0.24 2.09 -0.26; Y 1.20 -1.81 -0.19; O -2.15 1.79 0.44; O -0.76 -2.65 0.82; In -0.26 -0.14 -2.99; O -0.80 1.75 -2.34; O 0.42 -2.10 -2.24; O 1.21 2.77 1.11"}, "end": {"metals_about_the_emptied_site": "In4"}, "end_over_the_start_eV": {"r²SCAN": -0.52, "HSE06": -0.57, "DD-PBE0": -0.56, "HISS": -0.66, "HSE06, relaxed": -0.59}, "barrier_eV": {"r²SCAN": 0.63, "HSE06": 0.63, "DD-PBE0": 0.63, "HISS": 0.72, "HSE06, relaxed": 0.58}, "barrier's_range_across_methods": {"eV": 0.14, "percent_of_their_mean": 22}, "notes": ["It has no rates, as the start or the saddle has another imaginary mode, or the saddle none."]}, {"hop": "the vacancy moves", "saddles_on_the_way": 3, "at_the_highest": "a rearrangement on the way", "film's_change": {"furthest_move": "O by 2.66 Å", "move_over_0.5_Å": "20 O, 8 In and 1 Y", "bonds_broken": "16 In–O and 1 Y–O", "bonds_made": "13 In–O and 1 Y–O"}, "saddle": {"its_unstable_mode_moves_most": "O", "moving_O's_metals": "In at 1.98 Å (4 O), In at 2.11 Å (5 O), In at 2.31 Å (5 O)", "atoms_within_3.5_Å_of_the_moving_O_xyz": "O 0.00 0.00 0.00; In -1.48 1.08 0.74; In 1.79 -0.94 -0.59; In -0.96 -2.04 0.46; O 0.12 -2.21 -1.31; In 1.58 2.14 0.50; O 2.23 0.79 1.87; O 1.82 -2.15 1.15; O -0.27 2.81 1.19; O 2.61 1.54 -1.23; O -2.05 0.49 2.63; O -3.05 -1.50 0.72", "imaginary_wavenumber_cm⁻¹": 58}, "end": {"metals_about_the_emptied_site": "In3Y"}, "end_over_the_start_eV": {"r²SCAN": -0.31, "HSE06": -0.3, "DD-PBE0": -0.3, "HISS": -0.27}, "barrier_eV": {"r²SCAN": 0.74, "HSE06": 0.81, "DD-PBE0": 0.81, "HISS": 0.92}, "barrier's_range_across_methods": {"eV": 0.18, "percent_of_their_mean": 22}, "zero-point_change_eV": -0.05, "other_saddles_that_slow_it": [{"over_r²SCAN's_highest_eV": {"r²SCAN": -0.15, "HSE06": -0.16, "DD-PBE0": -0.15, "HISS": -0.13}, "imaginary_wavenumber_cm⁻¹": 54, "zero-point_change_eV": -0.04, "prefactor_THz": {"100 °C": 6.4, "250 °C": 5.5, "400 °C": 5.1}}], "rates": {"100 °C": {"prefactor_THz": 110.0, "log10_of_the_rate_per_second": {"r²SCAN": 4.0, "HSE06": 3.1, "DD-PBE0": 3.1, "HISS": 1.5}, "range_in_decades": 2.4}, "250 °C": {"prefactor_THz": 92.0, "log10_of_the_rate_per_second": {"r²SCAN": 6.6, "HSE06": 6.0, "DD-PBE0": 6.0, "HISS": 4.8}, "range_in_decades": 1.8}, "400 °C": {"prefactor_THz": 86.0, "log10_of_the_rate_per_second": {"r²SCAN": 8.0, "HSE06": 7.5, "DD-PBE0": 7.6, "HISS": 6.6}, "range_in_decades": 1.4}}, "notes": ["At the saddle, relaxing in HSE06 led to another structure, with a move of 0.8 Å, so that has no value.", "At the end, relaxing in HSE06 led to another structure, with a move of 0.8 Å, so that has no value.", "Its rates count the other saddle given too, while the barrier and the prefactor beside them are those of r²SCAN's highest alone. A height over it is from single points at both saddles, as the search left them, with spin tested only at a narrow gap."]}]}, {"charge": "0", "start": {"vacant_O_site_in_the_perfect_film": {"its_metals_(and_how_many_O_each_has)": "In at 2.12 Å (5 O), In at 2.13 Å (5 O), In at 2.27 Å (6 O), Y at 2.39 Å (7 O)", "Bader_charge_e": -1.28, "electron's_potential_energy_over_the_mean_at_O_eV": -0.11}, "trapped_electrons": {"of_the_highest_filled_level": "In with 3 O has 21% (and gains 0.72 e), In with 4 O has 12% (and gains 0.35 e)", "closest_of_those_metals": "In–In at 2.77 Å, against 3.13 in the perfect film"}}, "search": "13 relaxations at neighbouring places, 21 NEBs and 21 saddles", "ionising": "It can give electrons to the conduction band. In r²SCAN the lowest such way found has its top 0.40 eV over the start. That is only an upper bound, and has no rate, since the band lies well over its true edge at this k-point. That way is lower than any hop that was found at this charge, so in r²SCAN it would probably ionise first.", "hops": [{"hop": "the vacancy moves", "saddles_on_the_way": 2, "film's_change": {"furthest_move": "O by 2.33 Å", "move_over_0.5_Å": "5 O and 3 In", "bonds_broken": "7 In–O", "bonds_made": "6 In–O and 1 Y–O"}, "saddle": {"its_unstable_mode_moves_most": "O", "moving_O's_metals": "In at 2.10 Å (5 O), In at 2.14 Å (5 O), Y at 2.22 Å (6 O), In at 2.59 Å (6 O)", "atoms_within_3.5_Å_of_the_moving_O_xyz": "O 0.00 0.00 0.00; In -1.52 1.33 -0.60; In 1.26 -0.58 1.63; Y 1.54 0.09 -1.60; In -1.29 -2.04 0.94; O -0.81 -0.48 2.47; O 0.18 1.83 -2.03; O 2.88 -0.53 0.23; O 0.72 -2.66 1.37; O -2.72 0.15 -1.83; In -1.92 -1.95 -1.89; O 1.98 -2.20 -1.59; O -3.17 -1.03 1.03", "imaginary_wavenumber_cm⁻¹": 128}, "end": {"trapped_electrons": {"of_the_highest_filled_level": "In with 4 O has 21% (and gains 0.71 e), In with 5 O has 12% (and gains 0.37 e)", "closest_of_those_metals": "In–In at 2.83 Å, against 3.05 in the perfect film"}, "metals_about_the_emptied_site": "In3Y"}, "end_over_the_start_eV": {"r²SCAN": 0.68, "HSE06": 0.78, "DD-PBE0": 0.79, "HISS": 0.91}, "barrier_eV": {"r²SCAN": 1.27, "HSE06": 1.47, "DD-PBE0": 1.51, "HISS": 1.81}, "barrier's_range_across_methods": {"eV": 0.54, "percent_of_their_mean": 36}, "repeats": [{"method": "Exact exchange with RPA correlation in our DFT code, on r²SCAN's orbitals, with a screening cutoff of 200 eV and at the same k-point and structures. The program warns of so coarse a mesh, but in one InGaZnO₄ cell a 2×2×2 one moved a level and two barriers by under 0.01 eV (about 1% of a barrier).", "barrier_eV": 1.57}], "zero-point_change_eV": -0.03, "rates": {"100 °C": {"prefactor_THz": 8.7, "log10_of_the_rate_per_second": {"DD-PBE0": -7.5, "HISS": -11.5}, "range_in_decades": 3.9}, "250 °C": {"prefactor_THz": 7.8, "log10_of_the_rate_per_second": {"DD-PBE0": -1.7, "HISS": -4.5}, "range_in_decades": 2.8}, "400 °C": {"prefactor_THz": 7.5, "log10_of_the_rate_per_second": {"DD-PBE0": 1.5, "HISS": -0.7}, "range_in_decades": 2.2}}, "notes": ["At the saddle, in r²SCAN, HSE06 and relaxed HSE06, the highest filled level lies over the conduction edge or within 0.3 eV of it, so in a larger cell the band may take its electrons."]}], "notes": ["The search went on past any minimum in which its electrons stayed on the same two metals, or in the same lone pair of a Sn, Sb or Ge, and counted that as its own site.", "At the start, relaxing in HSE06 led to another structure, with a move of 0.8 Å, so that has no value."]}], "note_on_the_runs": "A run of rough relaxations has up to four, with the time of all and the steps of the longest.", "run_times": ["rough r²SCAN relaxations of a search, in our DFT code, 10 runs (149 atoms): 219 to 1,818 s each on 4 vCPUs (AMD EPYC, AMD EPYC 9755, Intel Xeon).", "rough r²SCAN bands, with their saddles and descents, in our DFT code, 48 runs (149 atoms): 158 to 2,793 s each on 4 vCPUs (AMD EPYC, AMD EPYC 9755, Intel Xeon).", "r²SCAN saddle search and single point, in our DFT code, 6 runs (149 atoms): 373 to 1,070 s each on 8 vCPUs (AMD EPYC 9755, Intel Xeon).", "single points in HSE06, DD-PBE0, HISS, with the search for lower states, in our DFT code, 8 runs (149 atoms): 39 to 114 s each on one H100.", "HSE06 saddle search and single point, in our DFT code, 4 runs (149 atoms): 30 to 68 s each on one H100.", "r²SCAN relaxation and single point, in our DFT code, 4 runs (149 atoms): 262 to 311 s each on 8 vCPUs (AMD EPYC 9755).", "HSE06 relaxation and single point, in our DFT code, 4 runs (149 atoms): 20 to 24 s each on one H100.", "the whole cell's rough r²SCAN force constants, by finite differences, in our DFT code, 7 runs (149 atoms): 130 to 184 s each on one H100.", "single point with r²SCAN, then the RPA, in our DFT code, 4 runs (149 atoms): 78 to 81 s each on one H100.", "single points in r²SCAN, HSE06, DD-PBE0, HISS, with the search for lower states, in our DFT code, 3 runs (149 atoms): 47 to 58 s each on one H100."]}